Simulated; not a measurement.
{"material": "P-4m2 AlGaAs₂(001) [zincblende (100)] on Pa-3 PtP₂(100)", "family": "junctions of semiconductors and insulators", "design": {"substrate": "PtP2", "film": "AlGaAs2", "fit": 1}, "method": "One abrupt interface between two stoichiometric slabs in vacuum, at 0 K, with the film strained to the substrate. Indices are on the axes of each space group's standard setting. Each crystal was relaxed beforehand in r²SCAN+rVV10 in VASP. The learned potential PET-MAD ranked its faces and endings, and with D3 chose the arrangement, and but for magnetic metals and some other magnets set the film's thinning and inner displacements and each slab's far face, which DFT holds as they are. r²SCAN+rVV10 in our DFT code (PAW, 480 eV, dipole correction) relaxed up to 6 Å on each side of the interface, and the same atoms of each slab alone, for up to three pairs of endings. The values are those of the pair with the highest work of separation less the cost of its two cuts, which is the potential's less what the bare slabs gain in DFT. A further search with PET-MAD and D3 then tried AlGaAs₂(001) with endings that keep alternate atoms of a plane, as on a chessboard. Its best pair of endings was relaxed in the same way, with its next if that was within 0.5 J/m², unless the potential put them over 1.5 J/m² behind the first search's best. They're ranked against single points of the first search's leading pair on that build, whose relaxed bare substrate they use where they share it. In that ranking the cuts' costs are from the bare slabs' DFT energies, with the potential's allowance for one face of a slab having relaxed more than the other. Any lead of under 0.4 J/m² then counts as a tie, as does one against a further pair that rests on the cost of a slab whose two faces are unlike. Band edges are those of the unstrained bulk crystals in HSE06, plus any spin–orbit shift, lined up by the atoms' potentials in each slab's middle, and followed to the interface along any field there. The spin–orbit shifts of PtP₂ are HSE06's own, on that build. They're how far the whole zone's edges move, against the mean potential, when the coupling is turned on. The spin–orbit shifts of AlGaAs₂ are from r²SCAN in VASP.", "check_against_measurements": {"summary": "The valence offsets were compared with published measurements on 103 pairs, whatever face was measured, and the conduction offsets on 40, many of them derived from measured gaps. They were 0.91 and 0.93 eV off (root mean square). Half of the valence offsets were within 0.38 eV, but 19 missed by over 1 eV, and the worst by 3.9 eV. Sorted afterwards, those with a face that is said to be made neutral by a partly filled plane, or with a warning of a field, did no better than predicting no change, and those with a gap of over 6 eV were about 1.2 eV off. The work and the dipole are unchecked. About a fifth of the library was added after this comparison: most of its magnets, ordered alloys and semimetals, every crystal of over 24 atoms, and those with Pr, Nd or a noble gas.", "properties": {"valence offset": {"bar": "missed, with a mean error in a change of 0.92 eV, against a bar of 0.35 and 1.76 for predicting no change", "least_change_taken_as_resolved": "0.95 eV"}, "conduction offset": {"bar": "missed, with a mean error in a change of 0.70 eV, against a bar of 0.35 and 1.42 for predicting no change", "least_change_taken_as_resolved": "0.95 eV"}}}, "warnings": ["Under this face, AlGaAs₂'s ordered cell has planes with unlike shares of Ga and Al, where a random alloy's are alike. So its bare levels and the values belong to this ordering and ending, and needn't be the alloy's.", "AlGaAs₂ is a small ordered cell, which stands for a crystal whose mixed atoms are usually disordered. Its gap and band edges may differ from a random one's by a few tenths of an eV.", "Nothing tests how far the two crystals would react in time, or whether this interface could be grown. Other faces, endings or oxygen contents can give very different values."], "caution": "Some of these results are doubtful; see the notes after them.", "substrate": {"formula": "PtP2", "space_group": "Pa-3", "lattice_lengths_A": [5.713, 5.713, 5.713], "face": "(100)", "cells_in_the_ending": 1, "outer_planes_before_relaxing": "P₂, Pt₂ at 0.6 Å, P₂ at 1.3 Å, P₂ at 2.9 Å", "on_the_relaxed_bare_face": "each element's outermost atom lies at a depth of 0.0 Å for P and 0.7 Å for Pt", "hse06_gap_eV": 1.72, "r2scan_rvv10_gap_without_spin_orbit_coupling_eV": 1.41, "spin_orbit_coupling_included": true, "bare_ionisation_energy_eV": 6.09, "bare_electron_affinity_eV": 4.37}, "film": {"formula": "AlGaAs2", "space_group": "P-4m2", "lattice_lengths_A": [3.996, 3.996, 5.672], "face": "(001)", "cells_in_the_ending": 2, "outer_planes_before_relaxing": "Al, As₂ at 1.4 Å, Ga₂ at 2.8 Å", "on_the_relaxed_bare_face": "each element's outermost atom lies at a depth of 0.0 Å for As, 0.0 Å for Al and 1.5 Å for Ga", "note": "The lattice lengths are the unstrained crystal's, and the bare levels the strained film's.", "hse06_gap_eV": 1.75, "r2scan_rvv10_gap_without_spin_orbit_coupling_eV": 1.46, "spin_orbit_coupling_included": true, "bare_ionisation_energy_eV": 5.3, "bare_electron_affinity_eV": 3.55}, "fit": "2 cells of AlGaAs₂(001) on 1 of PtP₂(100), with [110] along [010], in 32.6 Å² and 80 atoms; the film is strained by +1.1% and +1.1% in the plane and −1.1% along its normal", "values": {"valence_offset_eV": -0.54, "conduction_offset_eV": -0.52, "work_of_separation_J_per_m2": 1.73, "shortest_distance_across_A": 2.35, "interface_dipole_eV": null, "alignment": "staggered (type II), with the lower conduction edge in AlGaAs₂ and the higher valence edge in PtP₂"}, "standard_errors": {"work_of_separation_J_per_m2": 0.15, "valence_offset_eV": 0.13, "conduction_offset_eV": 0.13, "interface_dipole_eV": null, "shortest_distance_across_A": 0.01}, "definitions": {"valence_offset_eV": "The film's valence edge less the substrate's.", "conduction_offset_eV": "The film's conduction edge less the substrate's.", "work_of_separation_J_per_m2": "The energy to part the interface into two relaxed slabs, with the film still strained.", "shortest_distance_across_A": "The shortest distance between an atom of the substrate and one of the film.", "interface_dipole_eV": "How far joining raises the film's levels against the substrate's, from where a common vacuum level puts them.", "standard_errors": "Rough allowances for tied endings, a field in a slab, charge in r²SCAN's bands or a semimetal's gap on the k-mesh. They aren't statistical, and leave out the method's own error."}, "search": ["the learned potential PET-MAD, with D3's dispersion, relaxed 32 placings in its first search and 30 more in its further one, and has a work of separation of 1.80 J/m² for the reported placing", "PtP₂ ends, before relaxing and in one cell of its face, in P₂, Pt₂ at 0.6 Å, P₂ at 1.3 Å, P₂ at 2.9 Å", "AlGaAs₂(001) is made neutral by a partly filled outer plane, and ends, before relaxing and in 2 cells of its face, in Al, As₂ at 1.4 Å, Ga₂ at 2.8 Å", "AlGaAs₂'s indices are on its ordered cell's axes, and its (001) is the (100) face of its parent zincblende"], "other_endings": null, "bonding": "shortest distance across 2.35 Å (As–P, the film's atom first); contacts within 1.17 times their covalent radii and 0.7 Å of both atoms' shortest: As–P 6.1 per nm² at 2.35–2.43 Å, Al–Pt 6.1 per nm² at 2.57–2.66 Å, Al–P 6.1 per nm² at 2.58–2.61 Å", "structure": {"cell_A": [[5.713, 0.0, 0.0], [0.0, 5.713, 0.0], [0.0, 0.0, 57.6]], "symbols": "P P Pt Pt P P P P Pt Pt P P P P Pt Pt P P P P Pt Pt P P P P Pt Pt P P P P Pt Pt P P P P Pt Pt P P P P Pt Pt P P Al As As Ga Ga As As Al Al As As Ga Ga As As Al Al As As Ga Ga As As Al Al As As Ga Ga As As Al", "substrate_atoms": 48, "positions_from_the_learned_potential_A": [[3.55, 3.59, 7.28], [5.02, 0.73, 7.28], [5.67, 2.86, 7.96], [2.9, 0.0, 7.96], [2.22, 2.24, 8.38], [0.63, 5.1, 8.38], [3.49, 5.07, 10.11], [5.08, 2.22, 10.1], [0.0, 5.71, 10.72], [2.85, 2.85, 10.72], [2.22, 0.64, 11.32], [0.64, 3.49, 11.32], [3.48, 3.48, 12.93], [5.08, 0.63, 12.93], [0.0, 2.86, 13.56], [2.86, 0.0, 13.56], [2.23, 2.23, 14.18], [0.63, 5.08, 14.18], [3.48, 5.08, 15.78], [5.08, 2.23, 15.78], [0.0, 0.0, 16.41], [2.86, 2.86, 16.41], [2.23, 0.63, 17.04], [0.63, 3.48, 17.04], [3.48, 3.48, 18.64], [5.08, 0.63, 18.64], [0.0, 2.86, 19.27], [2.86, 0.0, 19.27], [2.23, 2.23, 19.9], [0.63, 5.08, 19.9], [3.48, 5.08, 21.5], [5.08, 2.23, 21.5], [0.0, 0.0, 22.12], [2.86, 2.86, 22.12], [2.23, 0.63, 22.75], [0.63, 3.48, 22.75], [3.48, 3.49, 24.34], [5.09, 0.63, 24.35], [5.71, 2.86, 24.97], [2.86, 5.71, 24.98], [2.22, 2.22, 25.56], [0.64, 5.09, 25.58], [3.49, 5.06, 27.28], [5.09, 2.29, 27.25], [5.68, 0.07, 27.83], [2.86, 2.84, 27.83], [2.14, 0.68, 28.4], [0.71, 3.62, 28.46], [1.48, 4.62, 50.25], [3.12, 3.0, 50.32], [5.57, 0.55, 50.32], [1.49, 1.77, 48.84], [4.34, 4.63, 48.84], [0.07, 3.21, 47.39], [2.91, 0.34, 47.39], [1.49, 4.63, 46.01], [4.35, 1.78, 46.01], [2.92, 3.21, 44.61], [0.06, 0.35, 44.61], [1.49, 1.77, 43.2], [4.35, 4.63, 43.2], [0.06, 3.2, 41.79], [2.92, 0.35, 41.79], [1.49, 4.63, 40.39], [4.35, 1.78, 40.39], [2.92, 3.21, 38.99], [0.06, 0.35, 38.99], [1.49, 1.77, 37.59], [4.35, 4.63, 37.59], [0.06, 3.2, 36.18], [2.92, 0.35, 36.18], [1.48, 4.64, 34.8], [4.35, 1.78, 34.82], [2.96, 3.23, 33.41], [0.06, 0.39, 33.39], [1.57, 1.79, 32.04], [4.42, 4.62, 31.97], [0.03, 3.05, 30.63], [2.62, 0.08, 30.67], [4.37, 1.41, 29.54]], "relaxed_positions_A": [[3.55, 3.59, 7.28], [5.02, 0.73, 7.28], [5.67, 2.86, 7.96], [2.9, 0.0, 7.96], [2.22, 2.24, 8.38], [0.63, 5.1, 8.38], [3.49, 5.07, 10.11], [5.08, 2.22, 10.1], [0.0, 5.71, 10.72], [2.85, 2.85, 10.72], [2.22, 0.64, 11.32], [0.64, 3.49, 11.32], [3.48, 3.48, 12.93], [5.08, 0.63, 12.93], [0.0, 2.86, 13.56], [2.86, 0.0, 13.56], [2.23, 2.23, 14.18], [0.63, 5.08, 14.18], [3.48, 5.08, 15.78], [5.08, 2.23, 15.78], [0.0, 0.0, 16.41], [2.86, 2.86, 16.41], [2.23, 0.63, 17.04], [0.63, 3.48, 17.04], [3.48, 3.48, 18.64], [5.08, 0.63, 18.64], [0.0, 2.86, 19.27], [2.86, 0.0, 19.27], [2.23, 2.23, 19.9], [0.63, 5.08, 19.9], [3.48, 5.08, 21.5], [5.08, 2.23, 21.5], [0.0, 0.0, 22.12], [2.86, 2.86, 22.12], [2.23, 0.63, 22.75], [0.63, 3.48, 22.75], [3.48, 3.49, 24.35], [5.08, 0.64, 24.35], [5.71, 2.87, 24.97], [2.86, 5.72, 24.98], [2.21, 2.23, 25.58], [0.64, 5.09, 25.59], [3.49, 5.08, 27.28], [5.09, 2.32, 27.25], [5.68, 0.1, 27.85], [2.87, 2.87, 27.86], [2.13, 0.7, 28.38], [0.71, 3.65, 28.48], [1.5, 4.62, 50.28], [3.14, 3.0, 50.35], [5.59, 0.55, 50.35], [1.51, 1.77, 48.87], [4.37, 4.63, 48.87], [0.09, 3.21, 47.42], [2.94, 0.34, 47.42], [1.52, 4.63, 46.04], [4.37, 1.77, 46.04], [2.94, 3.2, 44.64], [0.09, 0.35, 44.64], [1.52, 1.77, 43.23], [4.37, 4.63, 43.23], [0.09, 3.2, 41.82], [2.95, 0.35, 41.82], [1.52, 4.63, 40.42], [4.37, 1.77, 40.42], [2.94, 3.2, 39.02], [0.09, 0.35, 39.02], [1.52, 1.77, 37.62], [4.37, 4.63, 37.62], [0.09, 3.2, 36.21], [2.95, 0.35, 36.21], [1.51, 4.64, 34.8], [4.38, 1.77, 34.83], [2.99, 3.22, 33.43], [0.09, 0.39, 33.4], [1.61, 1.78, 32.01], [4.42, 4.63, 31.98], [0.04, 3.07, 30.66], [2.63, 0.04, 30.66], [4.34, 1.46, 29.57]], "largest_force_eV_per_A": 0.024}, "notes_on_the_results": {"warnings": ["Alone, the slab of PtP₂ has states deep in its gap, as a face that isn't fully reconstructed does. Its bare levels, the dipole and the work may therefore be far from a real surface's, and so may the line-up where the crystals hardly bond.", "AlGaAs₂'s bare levels, and so the dipole, are those of its partly filled plane, and may be far from a real surface's. So may the line-up, where the crystals hardly bond.", "Alone, the slab of AlGaAs₂ has rearranged, moving an atom of Al by 1.3 Å. Its bare levels are that slab's, and the work is measured against it.", "Another arrangement ties with the reported one, so its values could have come first.", "A pair of endings that didn't go on to DFT is about as low in the potential, and the standard errors don't allow for it.", "The comparison with measurements was made on an earlier build than this pair's runs, and wasn't repeated on theirs.", "The comparison with measurements had no search of the whole zone, and took every spin–orbit shift from r²SCAN, so it doesn't test how the edges of PtP₂ are found here."], "why_null": "Values of other_endings and interface_dipole_eV that aren't known to be sound are left out."}, "run_times": ["structure search with the learned potential PET-MAD and D3 (80 atoms): 234 s on 16 vCPUs (AMD EPYC).", "r²SCAN+rVV10 potentials and edges of a bulk crystal in our DFT code, 2 runs (4 to 12 atoms): 4 to 7 s each on 16 vCPUs (AMD EPYC, Intel Xeon).", "HSE06 band edges of a bulk crystal in our DFT code, 2 runs (4 to 12 atoms): 7 to 9 s each on 16 vCPUs (AMD EPYC).", "r²SCAN+rVV10 relaxation of a slab in our DFT code, 3 runs (32 to 80 atoms): 81 to 314 s each on 16 vCPUs (Intel Xeon).", "r²SCAN+rVV10 single point of a slab in our DFT code, 3 runs (32 to 80 atoms): 23 to 134 s each on 16 vCPUs (AMD EPYC, Intel Xeon).", "structure search with the learned potential PET-MAD and D3 (80 atoms): 218 s on 16 vCPUs (AMD EPYC).", "r²SCAN+rVV10 single point of a slab in our DFT code, 7 runs (32 to 80 atoms): 34 to 624 s each on 8 vCPUs (AMD EPYC, Intel Xeon).", "potentials and band edges of a bulk crystal in our DFT code, in r²SCAN+rVV10, 2 runs (4 to 12 atoms): 7 to 8 s each on 16 vCPUs (Intel Xeon).", "r²SCAN+rVV10 relaxation of a slab in our DFT code, 2 runs (80 atoms): 197 to 422 s each on 16 vCPUs (Intel Xeon).", "r²SCAN+rVV10 relaxation of a slab in our DFT code, 2 runs (32 atoms): 78 to 110 s each on 8 vCPUs (AMD EPYC, Intel Xeon).", "energies of bare slabs, with their faces cut and relaxed, in the learned potential PET-MAD with D3, 2 runs (32 atoms): 28 s each on 4 vCPUs (AMD EPYC).", "HSE06 band edges of PtP₂, at listed points and over the zone, in our DFT code (12 atoms): 14 s on 16 vCPUs (AMD EPYC).", "HSE06 band edges of PtP₂ over the zone, without and with spin–orbit coupling, each started from r²SCAN, in our DFT code (12 atoms): 183 s on 16 vCPUs (Intel Xeon).", "HSE06 band edges of AlGaAs₂, at listed points and over the zone, in our DFT code (4 atoms): 11 s on 16 vCPUs (AMD EPYC)."]}